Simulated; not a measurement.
{"formula": "SrPd2InSi", "space_group": "P4/nmm", "property": "orbital make-up of the electronic states", "method": {"name": "r²SCAN, with Löwdin's projections of the states", "program": "our DFT code", "known_error": "In our tests on 61 crystals, our DFT code and VASP agreed within 0.05 eV on a centre and 1 point on a share nine times in ten, but another choice of orbitals often changes a share by 10 to 60% of itself, and typically moves a centre by 0.1 eV, or by 0.3 for an early metal's d and 0.7 for a metal's p."}, "notes": ["Our DFT code projects the states on free atoms' orbitals, made orthogonal by Löwdin's method, and our own script averages over energy, so counts and shares are approximate.", "A shell's centre is the mean energy of the middle 80% of its filled states, over all its element's atoms, and its marks are the means around their 10% and 90% points. Its count includes its share of the bonds, so a formally empty shell has one too.", "Energies are from the Fermi level, and states are counted down to −12 eV, or −17 for In 5s, In 5p and Si 3p. A shell may have gaps between its marks, so its centre is a mean and needn't be a level. Weight in a distant band can pull a mark far out, and the centre too.", "Densities of states are of both spins, and are converged to about 5%, except beside narrow peaks and in dips. Those at the Fermi level are averaged over about 0.1 eV, so beside a steep edge they take in its tail.", "The rest of the states lies in shells that aren't named, such as most elements' outer s, or in no orbital, as between the atoms. Most metals' empty p shells aren't projected on, so their neighbours' counts and shares take in part of that weight.", "The empty d shell of Sr is projected on for the shares, and not for the counts.", "The d shell of Sr is wide enough to take in part of the neighbours' states, so its weight at the Fermi level can be too high.", "These states are calculated without spin–orbit coupling, which would split In 5p."], "structure": {"origin_choice": 2, "cell": {"a": 4.398, "c": 10.656}, "sites": [["Sr", "2c", 0.25, 0.25, 0.2342], ["Pd", "2a", 0.75, 0.25, 0], ["Pd", "2c", 0.25, 0.25, 0.6659], ["In", "2b", 0.75, 0.25, 0.5], ["Si", "2c", 0.25, 0.25, 0.892]], "relaxed_in": "r²SCAN", "starting_structure": "a guess, made by putting other elements into another crystal's structure, and relaxing or resizing it with learned potentials"}, "values": {"filled_shells": {"Pd 4d": {"electrons_per_atom": 9.4, "centre_eV": -3.53, "lower_mark_eV": -5.0, "upper_mark_eV": -2.2}, "In 5s": {"electrons_per_atom": 1.2, "centre_eV": -5.63, "lower_mark_eV": -8.2, "upper_mark_eV": -1.3}, "In 5p": {"electrons_per_atom": 2.2, "centre_eV": -2.85, "lower_mark_eV": -6.7, "upper_mark_eV": -0.3}, "Si 3p": {"electrons_per_atom": 3.0, "centre_eV": -3.26, "lower_mark_eV": -5.3, "upper_mark_eV": -0.5}}, "states_at_the_fermi_level_per_eV_per_atom": 0.55, "mean_states_per_eV_per_atom_in_ranges_from_the_fermi_level": {"−1.5 to 0 eV": 0.43, "−0.3 to 0 eV": 0.48, "0 to 0.3 eV": 0.56, "0 to 1.5 eV": 0.42}, "shares_at_the_fermi_level_percent": {"In 5p": 27, "Si 3p": 22, "Pd 4d": 20, "Sr 4d": 20, "In 5s": 2, "the rest": 10}, "states_at_the_fermi_level_per_eV_per_atom_of_its_element": {"Sr 4d": 0.54, "Pd 4d": 0.27, "In 5s": 0.053, "In 5p": 0.72, "Si 3p": 0.6}}, "ground_state": {"method": "r²SCAN", "program": "our DFT code", "energy_above_hull_meV_per_atom": 0, "magnetic_order": "none"}, "notes_on_the_results": {"notes": ["Within 1.5 eV of the Fermi level the density of states, per eV and atom and averaged over about 0.1 eV, is highest (0.59) at +0.10 eV. Within 1.5 eV of the Fermi level it is lowest (0.28) at −1.25 eV."]}, "run_times": {"this_property": ["Our DFT code, r²SCAN single point with density of states, 2 runs (10 atoms, 256 k-points, 1,575-point k-mesh for the density of states): 19 s each on 16 vCPUs (AMD EPYC).", "Of these, the runs added for the analysis of the shells (methods run: r²SCAN) used 5.1 vCPU-minutes.", "Of these, the runs added for the analysis of the Fermi level (methods run: r²SCAN) used 5.1 vCPU-minutes.", "A calculation may also rest on runs that weren't added for it."]}}